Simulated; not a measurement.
{"material": "Fm-3m ScSe(100) on Im-3 IrP₃(100)", "family": "metals on semiconductors and insulators", "design": {"substrate": "IrP3", "film": "ScSe", "fit": 1}, "method": "One abrupt interface between two stoichiometric slabs in vacuum, at 0 K, with the film strained to the substrate. Indices are on the axes of each space group's standard setting. Each crystal was relaxed beforehand in r²SCAN+rVV10 in VASP. The learned potential PET-MAD ranked its faces and endings, and with D3 chose the arrangement, and but for magnetic metals and some other magnets set the film's thinning and inner displacements and each slab's far face, which DFT holds as they are. r²SCAN+rVV10 in our DFT code (PAW, 480 eV, dipole correction) relaxed up to 6 Å on each side of the interface, and the same atoms of each slab alone, for up to three pairs of endings. The values are those of the pair with the highest work of separation less the cost of its two cuts, which is the potential's less what the bare slabs gain in DFT. Band edges are those of the unstrained bulk crystals in HSE06, plus any spin–orbit shift from r²SCAN in VASP, lined up by the atoms' potentials in each slab's middle, and followed to the interface along any field there.", "check_against_measurements": {"summary": "The barriers were compared with published measurements on 249 pairs, whatever face was measured and with a pair's two barriers related by its measured gap, and were 0.45 eV off for electrons and 0.53 for holes (root mean square), with the largest misses on wide gaps. Their differences between two substrates under one metal beat predicting none, though for electrons only narrowly without the gaps of over 5 eV, but those between two metals on one substrate didn't: they were 0.44 eV off against 0.38, though 70% of those measured at 0.2 eV or more had the right sign. The works were compared with those of 62 pairs, mostly from liquid drops on ceramics or glass and then raised by 28% (the median by which the solid metals' calculated surface energies exceed their liquids' measured surface tensions), and were 0.76 J/m² too high on average, most of all on nitrides, SiC and diamond, and their differences were worse than predicting none (1.04 against 0.54 J/m²). The dipole is unchecked. Where two metals' barriers were calculated to differ by 0.65 eV or more, the measured difference was typically a third of that, so a ranking of metals is the calculation's, and may not hold in real contacts. The 25 electron barriers that were calculated at 0.6 eV or less, with 1.5 eV or more for holes, were 0.5 eV too low on average. About a fifth of the library was added after this comparison: most of its magnets, ordered alloys and semimetals, every crystal of over 24 atoms, and those with Pr, Nd or a noble gas. Eleven electron barriers with those metals, seven of them Cr's, were then 0.77 eV off, or 0.43 without Cr on BN, which was 2.2 eV too low. Three more were stopped unfinished.", "properties": {"electron barrier": {"bar": "missed, with an error in a change of substrate of 0.63 eV, against a bar of 0.40 and 1.31 for predicting no change", "least_change_taken_as_resolved": "0.65 eV"}, "hole barrier": {"bar": "missed, with an error in a change of substrate of 0.80 eV, against a bar of 0.40 and 1.71 for predicting no change", "least_change_taken_as_resolved": "0.8 eV"}}, "failed": {"a barrier's change between two metals on one substrate": "an error of 0.44 eV, against a bar of 0.40 and 0.38 for predicting no change", "work of separation": "an error in a change of 1.04 J/m², against a bar of 0.45 and 0.54 for predicting no change"}}, "known_limit": "Against measurements of liquid metals on crystals with a gap, this method's works of separation did worse than predicting no change. They are those of ideal, clean faces, and can be many times the measured ones, above all on diamond, SiC and nitrides.", "warnings": ["Nothing tests how far the two crystals would react in time, or whether this interface could be grown. Other faces, endings or oxygen contents can give very different values."], "caution": "Some of these results are doubtful; see the notes after them.", "substrate": {"formula": "IrP3", "space_group": "Im-3", "lattice_lengths_A": [8.019, 8.019, 8.019], "face": "(100)", "cells_in_the_ending": 1, "outer_planes_before_relaxing": "P₂, P₄ at 1.1 Å, Ir₄ at 2.0 Å, P₄ at 2.9 Å (the cut goes through a plane of P₄, and leaves it partly filled, with P₂)", "on_the_relaxed_bare_face": "each element's outermost atom lies at a depth of 0.0 Å for P and 1.4 Å for Ir", "hse06_gap_eV": 0.7, "r2scan_rvv10_gap_without_spin_orbit_coupling_eV": 0.28, "spin_orbit_coupling_included": true, "bare_ionisation_energy_eV": 4.96, "bare_electron_affinity_eV": 4.26}, "film": {"formula": "ScSe", "space_group": "Fm-3m", "lattice_lengths_A": [5.454, 5.454, 5.454], "face": "(100)", "cells_in_the_ending": 1, "outer_planes_before_relaxing": "ScSe, ScSe at 2.7 Å", "on_the_relaxed_bare_face": "each element's outermost atom lies at a depth of 0.0 Å for Se and 0.4 Å for Sc", "note": "The lattice lengths are the unstrained crystal's, and the bare levels the strained film's.", "bare_work_function_eV": 2.9}, "fit": "4 cells of ScSe(100) on 1 of IrP₃(100), with [01-1] along [001], in 64.3 Å² and 136 atoms; the film is strained by +4.0% and +4.0% in the plane and −1.1% along its normal", "values": {"electron_barrier_eV": 0.73, "hole_barrier_eV": -0.03, "work_of_separation_J_per_m2": 2.25, "shortest_distance_across_A": 2.67, "interface_dipole_eV": -2.09}, "standard_errors": {}, "definitions": {"electron_barrier_eV": "The substrate's conduction edge less the Fermi level.", "hole_barrier_eV": "The Fermi level less the substrate's valence edge.", "work_of_separation_J_per_m2": "The energy to part the interface into two relaxed slabs, with the film still strained.", "shortest_distance_across_A": "The shortest distance between an atom of the substrate and one of the film.", "interface_dipole_eV": "How far joining raises the film's levels against the substrate's, from where a common vacuum level puts them."}, "search": ["the learned potential PET-MAD, with D3's dispersion, relaxed 32 placings, and has a work of separation of 2.25 J/m² for this one", "IrP₃ ends, before relaxing and in one cell of its face, in P₂, P₄ at 1.1 Å, Ir₄ at 2.0 Å, P₄ at 2.9 Å (the cut goes through a plane of P₄, and leaves it partly filled, with P₂)", "ScSe ends, before relaxing and in one cell of its face, in ScSe, ScSe at 2.7 Å"], "other_endings": [], "bonding": "shortest distance across 2.67 Å (Sc–P, the film's atom first); contacts within 1.17 times their covalent radii and 0.7 Å of both atoms' shortest: Sc–P 18.7 per nm² at 2.67–2.82 Å, Sc–Ir 6.2 per nm² at 2.83–2.85 Å", "structure": {"cell_A": [[8.019, 0.0, 0.0], [0.0, 8.019, 0.0], [0.0, 0.0, 50.4]], "symbols": "P P P P P P Ir Ir Ir Ir P P P P P P P P P P P P Ir Ir Ir Ir P P P P P P P P P P P P Ir Ir Ir Ir P P P P P P P P P P P P Ir Ir Ir Ir P P P P P P P P P P P P Ir Ir Ir Ir P P P P P P P P P P P P Ir Ir Ir Ir P P P P P P Sc Se Sc Se Sc Se Sc Se Sc Se Sc Se Sc Se Sc Se Sc Se Sc Se Sc Se Sc Se Sc Se Sc Se Sc Se Sc Se Sc Se Sc Se Sc Se Sc Se", "substrate_atoms": 96, "positions_from_the_learned_potential_A": [[8.01, 2.87, 7.05], [8.02, 5.14, 7.04], [2.93, 0.0, 7.71], [5.08, 0.0, 7.71], [4.0, 5.03, 7.96], [4.0, 2.99, 7.96], [1.95, 6.0, 8.48], [6.06, 2.01, 8.48], [6.06, 6.01, 8.48], [1.95, 2.02, 8.48], [8.02, 6.93, 9.31], [8.02, 1.09, 9.32], [1.13, 4.01, 9.35], [6.88, 4.01, 9.35], [2.89, 6.84, 10.42], [5.13, 1.18, 10.42], [5.13, 6.84, 10.42], [2.88, 1.18, 10.42], [6.85, 4.01, 11.57], [1.17, 4.01, 11.57], [0.0, 1.12, 11.64], [0.0, 6.91, 11.64], [6.01, 2.0, 12.44], [2.0, 6.01, 12.44], [2.0, 2.0, 12.44], [6.01, 6.01, 12.44], [4.01, 2.89, 13.28], [4.01, 5.12, 13.28], [5.18, 0.0, 13.33], [2.84, 0.0, 13.33], [6.9, 2.84, 14.45], [1.12, 5.18, 14.45], [1.12, 2.84, 14.45], [6.9, 5.18, 14.45], [2.84, 0.0, 15.56], [5.18, 0.0, 15.56], [4.01, 5.12, 15.62], [4.01, 2.89, 15.62], [2.0, 6.01, 16.45], [6.01, 2.0, 16.45], [6.01, 6.01, 16.45], [2.0, 2.0, 16.45], [0.0, 6.9, 17.29], [0.0, 1.12, 17.29], [1.17, 4.01, 17.34], [6.85, 4.01, 17.34], [2.89, 6.85, 18.46], [5.12, 1.17, 18.46], [5.12, 6.85, 18.46], [2.89, 1.17, 18.46], [6.85, 4.01, 19.57], [1.17, 4.01, 19.57], [0.0, 1.12, 19.63], [0.0, 6.9, 19.63], [6.01, 2.0, 20.46], [2.0, 6.01, 20.46], [2.0, 2.0, 20.46], [6.01, 6.01, 20.46], [4.01, 2.89, 21.3], [4.01, 5.12, 21.3], [5.18, 0.0, 21.35], [2.84, 0.0, 21.35], [6.9, 2.84, 22.47], [1.12, 5.18, 22.47], [1.12, 2.84, 22.47], [6.9, 5.18, 22.47], [2.84, 0.0, 23.58], [5.18, 0.0, 23.58], [4.01, 5.12, 23.64], [4.01, 2.89, 23.64], [2.0, 6.01, 24.47], [6.01, 2.0, 24.47], [6.01, 6.01, 24.47], [2.0, 2.0, 24.47], [8.02, 6.9, 25.25], [0.0, 1.11, 25.25], [1.17, 4.01, 25.32], [6.84, 4.01, 25.33], [2.9, 6.83, 26.51], [5.13, 1.19, 26.52], [5.13, 6.82, 26.52], [2.9, 1.19, 26.51], [6.85, 4.01, 27.53], [1.17, 4.01, 27.52], [0.0, 1.1, 27.55], [0.0, 6.92, 27.56], [6.12, 2.01, 28.47], [1.9, 6.0, 28.45], [1.9, 2.02, 28.45], [6.12, 6.01, 28.47], [4.02, 2.9, 29.49], [4.02, 5.12, 29.49], [5.15, 8.02, 29.42], [2.82, 8.02, 29.39], [0.02, 5.16, 29.95], [0.02, 2.86, 29.96], [5.14, 6.01, 43.05], [7.14, 4.01, 43.36], [7.14, 4.01, 40.61], [5.13, 6.02, 40.5], [5.13, 6.02, 37.87], [7.14, 4.02, 37.87], [7.09, 4.01, 35.11], [5.13, 6.04, 35.21], [5.87, 6.25, 31.28], [6.38, 4.01, 32.62], [1.13, 6.01, 43.05], [3.13, 4.01, 43.36], [3.13, 4.01, 40.61], [1.12, 6.02, 40.5], [1.12, 6.02, 37.87], [3.13, 4.02, 37.87], [3.1, 4.01, 35.12], [1.11, 6.04, 35.17], [2.13, 6.24, 31.25], [2.57, 4.01, 32.6], [5.14, 2.01, 43.05], [7.14, 0.0, 43.36], [7.14, 0.0, 40.61], [5.13, 2.01, 40.5], [5.13, 2.01, 37.87], [7.14, 0.01, 37.87], [7.19, 0.0, 35.1], [5.14, 1.99, 35.21], [5.86, 1.77, 31.28], [7.71, 8.02, 32.33], [1.13, 2.01, 43.05], [3.13, 0.0, 43.36], [3.13, 0.0, 40.61], [1.12, 2.01, 40.5], [1.12, 2.01, 37.87], [3.13, 0.01, 37.87], [3.16, 0.0, 35.19], [1.11, 1.99, 35.17], [2.13, 1.78, 31.25], [3.76, 0.0, 32.6]], "relaxed_positions_A": [[8.01, 2.87, 7.05], [8.02, 5.14, 7.04], [2.93, 0.0, 7.71], [5.08, 0.0, 7.71], [4.0, 5.03, 7.96], [4.0, 2.99, 7.96], [1.95, 6.0, 8.48], [6.06, 2.01, 8.48], [6.06, 6.01, 8.48], [1.95, 2.02, 8.48], [8.02, 6.93, 9.31], [8.02, 1.09, 9.32], [1.13, 4.01, 9.35], [6.88, 4.01, 9.35], [2.89, 6.84, 10.42], [5.13, 1.18, 10.42], [5.13, 6.84, 10.42], [2.88, 1.18, 10.42], [6.85, 4.01, 11.57], [1.17, 4.01, 11.57], [0.0, 1.12, 11.64], [0.0, 6.91, 11.64], [6.01, 2.0, 12.44], [2.0, 6.01, 12.44], [2.0, 2.0, 12.44], [6.01, 6.01, 12.44], [4.01, 2.89, 13.28], [4.01, 5.12, 13.28], [5.18, 0.0, 13.33], [2.84, 0.0, 13.33], [6.9, 2.84, 14.45], [1.12, 5.18, 14.45], [1.12, 2.84, 14.45], [6.9, 5.18, 14.45], [2.84, 0.0, 15.56], [5.18, 0.0, 15.56], [4.01, 5.12, 15.62], [4.01, 2.89, 15.62], [2.0, 6.01, 16.45], [6.01, 2.0, 16.45], [6.01, 6.01, 16.45], [2.0, 2.0, 16.45], [0.0, 6.9, 17.29], [0.0, 1.12, 17.29], [1.17, 4.01, 17.34], [6.85, 4.01, 17.34], [2.89, 6.85, 18.46], [5.12, 1.17, 18.46], [5.12, 6.85, 18.46], [2.89, 1.17, 18.46], [6.85, 4.01, 19.57], [1.17, 4.01, 19.57], [0.0, 1.12, 19.63], [0.0, 6.9, 19.63], [6.01, 2.0, 20.46], [2.0, 6.01, 20.46], [2.0, 2.0, 20.46], [6.01, 6.01, 20.46], [4.01, 2.89, 21.3], [4.01, 5.12, 21.3], [5.18, 0.0, 21.35], [2.84, 0.0, 21.35], [6.9, 2.84, 22.47], [1.12, 5.18, 22.47], [1.12, 2.84, 22.47], [6.9, 5.18, 22.47], [2.84, 0.0, 23.58], [5.18, 0.0, 23.58], [4.01, 5.12, 23.64], [4.01, 2.89, 23.64], [2.0, 6.01, 24.47], [6.01, 2.0, 24.47], [6.01, 6.01, 24.47], [2.0, 2.0, 24.47], [8.02, 6.91, 25.25], [-0.0, 1.11, 25.25], [1.17, 4.01, 25.34], [6.85, 4.01, 25.34], [2.89, 6.84, 26.51], [5.13, 1.18, 26.52], [5.13, 6.84, 26.52], [2.89, 1.18, 26.51], [6.86, 4.01, 27.56], [1.15, 4.01, 27.56], [0.0, 1.1, 27.55], [0.0, 6.92, 27.55], [6.11, 2.01, 28.49], [1.91, 6.01, 28.47], [1.91, 2.01, 28.47], [6.11, 6.01, 28.49], [4.01, 2.89, 29.5], [4.01, 5.13, 29.5], [5.16, 8.02, 29.43], [2.83, 8.02, 29.4], [0.01, 5.18, 29.98], [0.01, 2.84, 29.98], [5.13, 6.01, 43.04], [7.14, 4.0, 43.35], [7.14, 4.01, 40.6], [5.13, 6.01, 40.49], [5.13, 6.02, 37.86], [7.13, 4.01, 37.86], [7.07, 4.01, 35.13], [5.13, 6.03, 35.21], [5.85, 6.26, 31.31], [6.33, 4.01, 32.59], [1.12, 6.01, 43.04], [3.13, 4.0, 43.35], [3.13, 4.01, 40.6], [1.12, 6.01, 40.49], [1.12, 6.02, 37.86], [3.12, 4.01, 37.86], [3.08, 4.01, 35.14], [1.1, 6.03, 35.17], [2.13, 6.26, 31.28], [2.49, 4.01, 32.57], [5.13, 2.0, 43.04], [7.14, -0.01, 43.35], [7.14, -0.0, 40.6], [5.13, 2.0, 40.49], [5.13, 2.01, 37.86], [7.13, 0.0, 37.86], [7.19, 0.0, 35.15], [5.13, 1.99, 35.21], [5.85, 1.76, 31.31], [7.75, 8.02, 32.31], [1.12, 2.0, 43.04], [3.13, -0.01, 43.35], [3.13, -0.0, 40.6], [1.12, 2.0, 40.49], [1.12, 2.01, 37.86], [3.12, 0.0, 37.86], [3.14, 0.0, 35.23], [1.1, 1.99, 35.17], [2.13, 1.76, 31.28], [3.78, 0.0, 32.63]], "largest_force_eV_per_A": 0.049}, "notes_on_the_results": {"warnings": ["The slab of IrP₃ carries a field, by which its levels are put 0.26 eV lower at the interface than in its middle. The values are less sure for that.", "Alone, the slab of IrP₃ has states deep in its gap, as a face that isn't fully reconstructed does. Its bare levels, the dipole and the work may therefore be far from a real surface's, and so may the line-up where the crystals hardly bond.", "A negative barrier's size isn't reliable, since the edges were corrected after the charge had settled, and the k-mesh misses the band's extremum. It means that there is little or no barrier, and that the other is about the gap.", "The joined cell has rearranged, moving an atom of P in IrP₃ by 1.2 Å and an atom of Sc in ScSe by 1.6 Å, and another search could end elsewhere.", "Alone, the slab of IrP₃ has rearranged, moving an atom of P by 1.3 Å, much as in the joined cell. Its bare levels are that slab's, and the work is measured against it."]}, "run_times": ["structure search with the learned potential PET-MAD and D3 (136 atoms): 339 s on 16 vCPUs (AMD EPYC).", "r²SCAN+rVV10 potentials and edges of a bulk crystal in our DFT code (16 atoms): 5 s on 16 vCPUs (AMD EPYC).", "HSE06 band edges of a bulk crystal in our DFT code (16 atoms): 12 s on 16 vCPUs (AMD EPYC).", "r²SCAN+rVV10 relaxation of a slab in our DFT code, 3 runs (40 to 136 atoms): 38 to 684 s each on 16 vCPUs (Intel Xeon).", "r²SCAN+rVV10 single point of a slab in our DFT code, 3 runs (40 to 136 atoms): 65 to 238 s each on 16 vCPUs (Intel Xeon)."]}